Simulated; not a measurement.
{"film": "amorphous Ga–Zn oxide (Ga:Zn = 2:1)", "defect": "one H in an oxygen vacancy", "series": "Single H atoms in oxygen vacancies in amorphous Ga–Zn oxide (Ga:Zn = 2:1), from site to site", "method": "Plane-wave PAW DFT in our DFT code, at the one k-point (¼, ¼, ¼) and at the film's own fixed lattice. r²SCAN found the structures, with the middle of a smooth cutoff at 330 eV in the searches and then at 540 eV. HSE06, DD-PBE0 and HISS are single points at those structures, at 510 eV. DD-PBE0 has 1/ε∞ = 0.313 of exact exchange, by the film's calculated ε∞, and HISS is a double range-separated hybrid. An even number of electrons was relaxed without spin, and then tested for a lower magnetic state in r²SCAN, but in the hybrids only at saddles with a narrow gap. \"HSE06, relaxed\" is no single point, but has each structure converged again in HSE06. At each charge DFT relaxed starting structures about the site, and for a full shell that stayed there a learned potential proposed more. The lowest form at the site was taken, which needn't be the lowest in the cell. Where hops were searched, it then settled, step by step, into any lower minimum that it reaches with its electrons kept, either over less than 0.2 eV or, if that minimum is no hop away, by a way no higher than its lowest hop. Values are for the settled form unless they say otherwise. Only forms with the H on metal were searched, and a hydroxyl beside trapped electrons may lie lower. Further electrons count as the defect's if a metal within 4.2 Å of the H has a good share of them, so their trap may be a new bond beside it. Some starts at −1 moved metals or an O by 1 to 3 Å to make room for one, and how fast such a form arises is unknown. The learned potential followed up only the first round of those starts, and only where that gave a new or lower form. A hop moves an O or H by over 1.5 Å to another site, or changes what an H is bonded to. It keeps any trapped electrons at every minimum and saddle on its way, and in r²SCAN has a barrier back of at least 0.15 eV. Its barrier is r²SCAN's highest saddle over the start, with no zero-point energy or correction for images. Where it has several, those within 0.1 eV of that one were tested too, and some lower ones, as where its prefactor is large. Its rate adds the waiting time over any of them that lengthens the wait by a quarter or more in some method. An untested one may still be the slowest. A rate is along that one way, and counts no time in any minimum but the start. A hop's end may fall further. A single hop may be undone, so these aren't the activation energies of diffusion. Climbing-image nudged elastic bands (NEBs) ran towards the likeliest neighbouring minima. A saddle was sought at each hump, and any that converged was relaxed down both sides, until saddles, or NEBs with no hump, joined the two ends, or a few rounds had run. The lowest hops found are given, with each sort of end in turn. Rates are from harmonic transition-state theory with quantum modes and no thermal expansion, times Skodje and Truhlar's tunnelling factor for a parabolic barrier. A prefactor is one saddle's rate divided by exp(−barrier/kT), so it includes the zero-point energy, which the barrier leaves out. Every method's rate has r²SCAN's prefactor, in which any other mode within 15 cm⁻¹ of zero counts as 15. The modes are the whole cell's, at the lower cutoff. Structures and charges are r²SCAN's. In, Ga and Zn count as bonded to O within 2.65, 2.35 and 2.5 Å, and to H within 2.45, 2.2 and 2.25. A bond to O is broken or made if it passes that by 0.15 Å on both sides. Coordinates are in Å from the O, the vacant site, the H or the middle of two H.", "film's_making": "The film is modelled by 8 cubic, periodic and stoichiometric cells of 168 atoms, with no surface and no hydrogen of their own. A learned potential cooled each from a melt, at 10 K/ps from 1,900 to 700 K, at no pressure. r²SCAN relaxed the cells to zero pressure, though a cube keeps a shear stress of about 1 GPa, and aged them: it put a vacancy (neutral, and +2) or a proton at each O, or a hydride beside each metal atom, relaxed, undid that and relaxed again, and kept any form that was over 0.04 eV lower with no O–O or metal–metal bond. A wider search can still find lower ones. A sputtered or ALD film isn't made so, and its structure may differ.", "known_errors": "At 34 sites r²SCAN's search was repeated with twice the effort and another seed. Of their 50 lowest barriers, 37 stayed within 0.05 eV. The rest moved by a median of 24%, and three several-fold, mostly as the defect began in another form. At the full cutoff and with opposite finite differences, 12 hops' r²SCAN prefactors moved by 0.08 of a decade (root mean square; 20%), but the harmonic approximation itself wasn't tested. Converged again in cells eight times as large, in r²SCAN at the lower cutoff, 61 barriers moved by 0.10 eV (root mean square; 12% of their mean), and most where the defect rearranges the film widely. Nine more had saddles whose filled level lay over r²SCAN's conduction edge or within 0.3 eV of it, and at least four of those ionised. Even with their electrons kept at the defect, the nine fell by 25% on average (17% in HSE06 at those structures), and two by over 75%. At the same structures, 31 r²SCAN barriers differed in VASP by 0.05 eV (root mean square; 6%). Against the RPA at the same structures, 36 barriers of defects with H were on average 12% lower in r²SCAN, and 7 to 8% in HSE06 and DD-PBE0, while HISS's scattered by 12%. For 24 of bare vacancies, the root mean square difference was 5% in HSE06 and DD-PBE0, 10% in r²SCAN and 14% in HISS.", "lab_check": "We found no measured barrier or rate that is known to be this defect's, so these values are unchecked. Models of films' anneals and transistors' drift that were built on like calculations have missed their tests against measurements.", "cell": {"atoms": "Ga48 Zn24 O96", "side_Å": 12.94, "film's_density_g/cm³": 5.08}, "site": "cell 8, site 138 (Ga2Zn2), an O that was chosen at random, apart from its cell's others", "charges": [{"charge": "+1", "start": {"vacant_O_site_in_the_perfect_film": {"its_metals_(and_how_many_O_each_has)": "Zn at 1.93 Å (5 O), Ga at 1.93 Å (5 O), Ga at 1.95 Å (4 O), Zn at 2.08 Å (4 O)", "Bader_charge_e": -1.31, "electron's_potential_energy_over_the_mean_at_O_eV": 0.01}, "hydrogen_is": "H on metal", "hydrogen": [{"nearest_O_Å": 2.392, "its_metals": "Zn at 1.63 Å (3 O), Ga at 1.79 Å (4 O)", "Bader_charge_e": -0.47}]}, "search": "36 relaxations at neighbouring places, 25 NEBs and 32 saddles", "hops": [{"hop": "from H on metal to a hydroxyl", "saddles_on_the_way": 2, "H_moves_Å": [2.27], "film's_change": {"furthest_move": "Zn by 1.60 Å", "move_over_0.5_Å": "2 Zn and 1 O", "bonds_broken": "4 Zn–O", "bonds_made": "2 Zn–O"}, "saddle": {"its_unstable_mode_moves_most": "H", "hydrogen": [{"nearest_O_Å": 1.406, "next_O_Å": 2.8, "between_those_O_Å": 3.17, "nearest_O's_metals": "Ga at 1.79 Å (4 O), Zn at 1.93 Å (4 O)", "its_metals": "Zn at 1.84 Å (3 O), Zn at 1.93 Å (2 O)", "Bader_charge_e": 0.02}], "atoms_within_3.5_Å_of_the_moving_H_xyz": "H 0.00 0.00 0.00; O -0.81 -0.48 -1.05; Zn -0.55 0.27 1.74; Zn 1.74 0.22 0.80; Ga 0.48 -1.69 -1.36; O -0.26 2.65 -0.89; O -1.79 1.74 1.54; O 1.89 -0.84 -2.27; O 1.85 2.24 1.12; Zn -2.06 0.20 -2.35; O -1.18 -1.38 2.59; O 1.67 -2.72 -0.35; Ga 1.54 2.96 -0.55; O 3.38 -0.71 0.42", "imaginary_wavenumber_cm⁻¹": 1209}, "end": {"hydrogen_is": "a hydroxyl", "hydrogen": [{"nearest_O_Å": 0.977, "next_O_Å": 1.95, "between_those_O_Å": 2.9, "nearest_O's_metals": "Ga at 1.91 Å (4 O), Zn at 1.95 Å (4 O)", "Bader_charge_e": 0.6}], "trapped_electrons": {"of_the_highest_filled_level": "Zn with 2 O has 21% (and gains 0.67 e), Zn with 3 O has 14% (and gains 0.33 e), Ga with 4 O has 9% (and gains 0.27 e)", "closest_of_those_metals": "Zn–Zn at 2.44 Å, against 3.43 in the perfect film"}}, "end_over_the_start_eV": {"r²SCAN": 0.14, "HSE06": 0.04, "DD-PBE0": 0.06, "HISS": 0.12, "HSE06, relaxed": 0.04}, "barrier_eV": {"r²SCAN": 1.23, "HSE06": 1.26, "DD-PBE0": 1.34, "HISS": 1.45, "HSE06, relaxed": 1.26}, "barrier's_range_across_methods": {"eV": 0.21, "percent_of_their_mean": 16}, "zero-point_change_eV": -0.06, "rates": {"100 °C": {"prefactor_THz": 29.0, "log10_of_the_rate_per_second": {"r²SCAN": -3.2, "HSE06": -3.6, "DD-PBE0": -4.6, "HISS": -6.1, "HSE06, relaxed": -3.6}, "range_in_decades": 2.9, "H's_rate_over_D's": 3.8}, "250 °C": {"prefactor_THz": 11.0, "log10_of_the_rate_per_second": {"r²SCAN": 1.1, "HSE06": 0.9, "DD-PBE0": 0.2, "HISS": -0.9, "HSE06, relaxed": 0.9}, "range_in_decades": 2.1, "H's_rate_over_D's": 2.2}, "400 °C": {"prefactor_THz": 7.3, "log10_of_the_rate_per_second": {"r²SCAN": 3.6, "HSE06": 3.4, "DD-PBE0": 2.9, "HISS": 2.0, "HSE06, relaxed": 3.4}, "range_in_decades": 1.6, "H's_rate_over_D's": 1.9}}}, {"hop": "from H on metal to a hydroxyl", "saddles_on_the_way": 2, "H_moves_Å": [2.55], "film's_change": {"furthest_move": "Zn by 1.24 Å", "move_over_0.5_Å": "2 Zn and 1 O", "bonds_broken": "3 Zn–O", "bonds_made": "1 Zn–O"}, "saddle": {"its_unstable_mode_moves_most": "H", "hydrogen": [{"nearest_O_Å": 1.394, "next_O_Å": 2.5, "between_those_O_Å": 3.21, "nearest_O's_metals": "Ga at 1.88 Å (4 O), Zn at 1.96 Å (4 O), Zn at 1.98 Å (4 O)", "its_metals": "Zn at 1.73 Å (2 O), Zn at 1.85 Å (3 O)", "Bader_charge_e": 0.03}], "atoms_within_3.5_Å_of_the_moving_H_xyz": "H 0.00 0.00 0.00; O 0.21 0.57 1.26; Zn 1.24 -0.12 -1.20; Zn -1.39 -0.28 -1.19; Ga 0.73 2.28 0.69; O -1.84 -1.67 0.21; O 1.27 1.96 -1.06; Zn 1.83 -0.43 1.77; O 1.13 -2.24 1.14; Zn -1.24 0.25 2.55; O -2.43 1.36 -0.79; Ga -0.41 -2.87 0.34; O 3.16 0.30 0.56; O 2.81 -1.03 -1.79", "imaginary_wavenumber_cm⁻¹": 1104}, "end": {"hydrogen_is": "a hydroxyl", "hydrogen": [{"nearest_O_Å": 0.981, "next_O_Å": 2.29, "between_those_O_Å": 3.12, "nearest_O's_metals": "Ga at 1.94 Å (4 O), Zn at 2.06 Å (4 O), Zn at 2.08 Å (4 O)", "Bader_charge_e": 0.56}], "trapped_electrons": {"of_the_highest_filled_level": "Zn with 2 O has 24% (and gains 0.77 e), Zn with 3 O has 14% (and gains 0.33 e)", "closest_of_those_metals": "Zn–Zn at 2.52 Å, against 3.43 in the perfect film"}}, "end_over_the_start_eV": {"r²SCAN": 0.74, "HSE06": 0.67, "DD-PBE0": 0.73, "HISS": 0.84, "HSE06, relaxed": 0.67}, "barrier_eV": {"r²SCAN": 1.3, "HSE06": 1.33, "DD-PBE0": 1.42, "HISS": 1.52, "HSE06, relaxed": 1.33}, "barrier's_range_across_methods": {"eV": 0.22, "percent_of_their_mean": 16}, "zero-point_change_eV": -0.04, "rates": {"100 °C": {"prefactor_THz": 22.0, "log10_of_the_rate_per_second": {"r²SCAN": -4.3, "HSE06": -4.7, "DD-PBE0": -5.8, "HISS": -7.2, "HSE06, relaxed": -4.7}, "range_in_decades": 2.9, "H's_rate_over_D's": 2.9}, "250 °C": {"prefactor_THz": 11.0, "log10_of_the_rate_per_second": {"r²SCAN": 0.5, "HSE06": 0.2, "DD-PBE0": -0.6, "HISS": -1.6, "HSE06, relaxed": 0.2}, "range_in_decades": 2.1, "H's_rate_over_D's": 2.0}, "400 °C": {"prefactor_THz": 8.1, "log10_of_the_rate_per_second": {"r²SCAN": 3.1, "HSE06": 2.9, "DD-PBE0": 2.3, "HISS": 1.5, "HSE06, relaxed": 2.9}, "range_in_decades": 1.6, "H's_rate_over_D's": 1.7}}}, {"hop": "H moves among the metals", "saddles_on_the_way": 1, "H_moves_Å": [3.79], "film's_change": {"furthest_move": "Zn by 0.80 Å", "move_over_0.5_Å": "1 Zn, 1 Ga and 2 O", "bonds_broken": "1 Ga–O and 2 Zn–O", "bonds_made": "1 Ga–O"}, "saddle": {"its_unstable_mode_moves_most": "O", "hydrogen": [{"nearest_O_Å": 2.462, "its_metals": "Zn at 1.63 Å (4 O), Zn at 1.72 Å (4 O)", "Bader_charge_e": -0.45}], "moving_O's_metals": "Ga at 1.76 Å (4 O), Zn at 1.92 Å (4 O), Zn at 2.47 Å (4 O)", "atoms_within_3.5_Å_of_the_moving_O_xyz": "O 0.00 0.00 0.00; Ga 1.47 -0.96 0.18; Zn -1.38 1.21 -0.57; Zn -0.97 0.70 2.17; Zn 0.07 -0.35 -2.47; H -1.74 1.63 1.07; O 0.79 -2.67 -0.22; O 2.88 -0.07 -0.68; Ga -0.95 -2.82 -0.83; O -2.91 0.07 -1.07; O -1.08 -1.89 -2.37; O -1.10 1.09 -2.88; O 2.59 -1.87 1.35; O 0.59 3.37 0.63; O -2.37 -2.55 0.35", "imaginary_wavenumber_cm⁻¹": 191}, "end": {"hydrogen_is": "H on metal", "hydrogen": [{"nearest_O_Å": 2.428, "its_metals": "Zn at 1.72 Å (3 O), Zn at 1.77 Å (3 O), Zn at 2.14 Å (4 O)", "Bader_charge_e": -0.46}]}, "end_over_the_start_eV": {"r²SCAN": 1.63, "HSE06": 1.66, "DD-PBE0": 1.69, "HISS": 1.75, "HSE06, relaxed": 1.66}, "barrier_eV": {"r²SCAN": 2.04, "HSE06": 2.13, "DD-PBE0": 2.19, "HISS": 2.34, "HSE06, relaxed": 2.13}, "barrier's_range_across_methods": {"eV": 0.3, "percent_of_their_mean": 14}, "zero-point_change_eV": -0.04, "rates": {"100 °C": {"prefactor_THz": 40.0, "log10_of_the_rate_per_second": {"r²SCAN": -13.9, "HSE06": -15.1, "DD-PBE0": -15.9, "HISS": -18.0, "HSE06, relaxed": -15.2}, "range_in_decades": 4.0, "H's_rate_over_D's": 0.9}, "250 °C": {"prefactor_THz": 36.0, "log10_of_the_rate_per_second": {"r²SCAN": -6.1, "HSE06": -6.9, "DD-PBE0": -7.5, "HISS": -8.9, "HSE06, relaxed": -7.0}, "range_in_decades": 2.9, "H's_rate_over_D's": 0.9}, "400 °C": {"prefactor_THz": 35.0, "log10_of_the_rate_per_second": {"r²SCAN": -1.7, "HSE06": -2.4, "DD-PBE0": -2.8, "HISS": -3.9, "HSE06, relaxed": -2.4}, "range_in_decades": 2.2, "H's_rate_over_D's": 1.0}}}]}], "note_on_the_runs": "A run of rough relaxations has up to four, with the time of all and the steps of the longest.", "run_times": ["rough r²SCAN relaxations of a search, in our DFT code, 9 runs (168 atoms): 491 to 2,665 s each on 4 vCPUs (AMD EPYC, Intel Xeon).", "rough r²SCAN bands, with their saddles and descents, in our DFT code, 19 runs (168 atoms): 162 to 4,443 s each on 4 vCPUs (AMD EPYC, Intel Xeon).", "rough r²SCAN bands, with their saddles and descents, in our DFT code, 6 runs (168 atoms): 32 to 69 s each on one H100.", "r²SCAN saddle search and single point, in our DFT code, 3 runs (168 atoms): 220 to 631 s each on 8 vCPUs (AMD EPYC, Intel Xeon).", "single points in HSE06, DD-PBE0, HISS, with the search for lower states, in our DFT code, 6 runs (168 atoms): 42 to 58 s each on one H100.", "HSE06 saddle search and single point, in our DFT code, 3 runs (168 atoms): 26 to 36 s each on one H100.", "r²SCAN relaxation and single point, in our DFT code, 3 runs (168 atoms): 187 to 290 s each on 8 vCPUs (AMD EPYC, Intel Xeon).", "HSE06 relaxation and single point, in our DFT code, 3 runs (168 atoms): 22 to 26 s each on one H100.", "the whole cell's rough r²SCAN force constants, by finite differences, in our DFT code, 4 runs (168 atoms): 173 to 195 s each on one H100."]}